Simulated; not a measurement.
{"film": "amorphous In–Ga–Zn oxide (In:Ga:Zn = 1:2:1)", "defect": "one added F", "series": "Added F atoms in amorphous In–Ga–Zn oxide (In:Ga:Zn = 1:2:1), from site to site", "method": "Plane-wave PAW DFT in our DFT code, at the one k-point (¼, ¼, ¼) and at the film's own fixed lattice. r²SCAN found the structures, with the middle of a smooth cutoff at 330 eV in the searches and then at 540 eV. HSE06, DD-PBE0 and HISS are single points at those structures, at 510 eV. DD-PBE0 has 1/ε∞ = 0.287 of exact exchange, by the film's calculated ε∞, and HISS is a double range-separated hybrid. An even number of electrons was relaxed without spin, and then tested for a lower magnetic state in r²SCAN, but not in the hybrids. \"HSE06, relaxed\" is no single point, but has each structure converged again in HSE06. At each charge DFT relaxed starting structures about the site. Where a first round of those gave a form of the wanted sort, with an even number of electrons, a learned potential proposed more. The lowest form of that sort was taken, which needn't be the lowest in the cell. Where hops were searched, it then settled, step by step, into any lower minimum that it reaches with its charge kept, either over less than 0.2 eV or, if that minimum is no hop away, by a way no higher than its lowest hop. The film wasn't annealed about it. Only the ion F⁻ was searched, between the film's atoms or in the place of an O that it pushes out. The first starts lay within about 3.5 Å of the chosen O, and were followed wherever they relaxed to. A hop moves the defect by over 1.5 Å, or changes which anions are bonded to each other. It keeps its charge all the way, and in r²SCAN has a barrier back of at least 0.15 eV. Ways on which the charge leaves for a band weren't aimed at, and don't count. A move of under 2.5 Å counts only if the ion both loses a metal and gains one. Changing places with an O was hardly searched. A hop may only cross the void that it's in, and leaving that can take several times as much, so the lowest doesn't show how mobile it is. A hop's barrier is r²SCAN's highest saddle over the start, with no zero-point energy or correction for images. Where it has several, those within 0.1 eV of that one were tested too, and some lower ones, as where its prefactor is large. Its rate adds the waiting time over any of them that lengthens the wait by a quarter or more in some method. An untested one may still be the slowest. A rate is along that one way, and counts no time in any minimum but the start. A hop's end may fall further. A single hop may be undone, so these aren't the activation energies of diffusion. Climbing-image nudged elastic bands (NEBs) ran towards the likeliest neighbouring minima. A saddle was sought at each hump, and any that converged was relaxed down both sides, until saddles, or NEBs with no hump, joined the two ends, or a few rounds had run. The lowest hops found are given, with each sort of end in turn. Rates are from harmonic transition-state theory with quantum modes and no thermal expansion, times Skodje and Truhlar's tunnelling factor for a parabolic barrier. A prefactor is one saddle's rate divided by exp(−barrier/kT), so it includes the zero-point energy, which the barrier leaves out. Every method's rate has r²SCAN's prefactor, in which any other mode within 15 cm⁻¹ of zero counts as 15. The modes are the whole cell's, at the lower cutoff. Structures and charges are r²SCAN's. A way that was still unjoined after a few rounds of NEBs was dropped, unless those put it under every joined hop, in which case more were run. In, Ga and Zn count as bonded to O, F or N within 2.65, 2.35 and 2.5 Å, and to Cl within 0.35 more. Two anions are bonded within 2.1 Å, or 2.3 with Cl. A metal's count of O leaves out an added O₂. Its bond to O is broken or made if it passes that length by 0.15 Å on both sides.", "film's_making": "The film is modelled by 8 cubic, periodic and stoichiometric cells of 171 atoms, with no surface and no hydrogen of their own. A learned potential cooled each from a melt, at 10 K/ps from 1,900 to 700 K, at no pressure. r²SCAN relaxed the cells to zero pressure, though a cube keeps a shear stress of about 1 GPa, and aged them: it put a vacancy (neutral, and +2) or a proton at each O, or a hydride beside each metal atom, relaxed, undid that and relaxed again, and kept any form that was over 0.04 eV lower with no O–O or metal–metal bond. A wider search can still find lower ones. A sputtered or ALD film isn't made so, and its structure may differ.", "known_errors": "At 14 sites of seven such defects in two compositions, r²SCAN's search was repeated with about twice the starts and paths. Two, of F and Cl in an O's place, found lower starts and hadn't ended. Of the others' 14 lowest barriers, eight stayed within 0.05 eV, and six fell, by 3 to 23%, so a lower hop is often missed. Converged again in cells four times as large, in r²SCAN at the lower cutoff, 13 barriers moved by 0.06 eV (root mean square; 4% of their mean), and one of them by about 20%. Another, which moves 26 atoms, didn't converge there. At the same structures, 94 r²SCAN barriers, none of them O₂'s, differed in VASP by 0.05 eV (root mean square; 4% of their mean), and the oxide ion's by 9%. Against the RPA at the same structures, 131 barriers of F, Cl, N₂ and the oxide ion differed by 8% in r²SCAN, 4% in HSE06, 5% in DD-PBE0 and 14% in HISS (root mean squares, over their mean of 1.3 eV). These defects' prefactors weren't tested, and nor was the harmonic approximation.", "lab_check": "We know of no measured barrier or rate that is surely this defect's, so these values are unchecked.", "cell": {"atoms": "In18 Ga36 Zn18 O99", "side_Å": 13.02, "film's_density_g/cm³": 5.66}, "site": "cell 6, site 161, an O that was chosen at random, apart from its cell's others", "charges": [{"charge": "−1", "start": {"it_is": "a fluoride ion", "its_anions": [{"atom": "F", "its_metals_(and_how_many_O_each_has)": "Ga at 1.97 Å (4 O), Ga at 2.02 Å (4 O)", "Bader_charge_e": -0.78}]}, "search": "21 relaxations at neighbouring places, 22 NEBs and 26 saddles, some of which may be the same", "hops": [{"hop": "F moves to another place", "its_move_Å": 3.78, "its_metals": {"kept": "none", "lost": "Ga2", "gained": "GaZn"}, "saddles_on_the_way": 3, "film's_change": {"furthest_move": "F by 3.78 Å", "move_over_0.5_Å": "1 F, 2 O, 1 Zn and 1 In", "bonds_broken": "2 In–O, 1 Ga–O and 3 Zn–O", "bonds_made": "2 In–O, 1 Ga–O and 2 Zn–O"}, "saddle": {"its_unstable_mode_moves_most": "F", "its_anions": [{"atom": "F", "its_metals_(and_how_many_O_each_has)": "Ga at 1.93 Å (4 O), Zn at 2.42 Å (4 O)", "Bader_charge_e": -0.81}], "atoms_within_3.5_Å_of_the_moving_F_xyz": "F 0.00 0.00 0.00; Ga -0.10 -1.78 0.74; Zn -0.80 -1.43 -1.79; O -1.86 -1.75 0.01; O 1.53 -1.43 1.58; O 0.53 -2.58 -0.82; O -2.62 1.09 1.06; Ga -3.09 -0.46 0.19; O 0.31 -0.40 -3.13; Ga 1.55 -0.09 2.80; O 0.76 2.66 -1.82; O -0.60 -0.24 3.26", "imaginary_wavenumber_cm⁻¹": 102}, "end": {"it_is": "a fluoride ion", "its_anions": [{"atom": "F", "its_metals_(and_how_many_O_each_has)": "Zn at 1.94 Å (3 O), Ga at 2.00 Å (4 O)", "Bader_charge_e": -0.79}]}, "end_over_the_start_eV": {"r²SCAN": 0.04, "HSE06": 0.0, "DD-PBE0": -0.01, "HISS": -0.01, "HSE06, relaxed": 0.01}, "barrier_eV": {"r²SCAN": 1.37, "HSE06": 1.29, "DD-PBE0": 1.3, "HISS": 1.38, "HSE06, relaxed": 1.27}, "barrier's_range_across_methods": {"eV": 0.11, "percent_of_their_mean": 8}, "zero-point_change_eV": 0.0, "rates": {"100 °C": {"prefactor_THz": 9.7, "log10_of_the_rate_per_second": {"r²SCAN": -5.5, "HSE06": -4.4, "DD-PBE0": -4.5, "HISS": -5.6, "HSE06, relaxed": -4.1}, "range_in_decades": 1.4}, "250 °C": {"prefactor_THz": 10.0, "log10_of_the_rate_per_second": {"r²SCAN": -0.1, "HSE06": 0.6, "DD-PBE0": 0.5, "HISS": -0.2, "HSE06, relaxed": 0.8}, "range_in_decades": 1.0}, "400 °C": {"prefactor_THz": 10.0, "log10_of_the_rate_per_second": {"r²SCAN": 2.8, "HSE06": 3.4, "DD-PBE0": 3.3, "HISS": 2.7, "HSE06, relaxed": 3.5}, "range_in_decades": 0.8}}}, {"hop": "F moves to another place", "its_move_Å": 2.97, "its_metals": {"kept": "none", "lost": "Ga2", "gained": "GaZn"}, "saddles_on_the_way": 1, "film's_change": {"furthest_move": "F by 2.97 Å", "move_over_0.5_Å": "1 F and 1 O"}, "saddle": {"its_unstable_mode_moves_most": "F", "its_anions": [{"atom": "F", "its_metals_(and_how_many_O_each_has)": "Zn at 2.01 Å (4 O), Ga at 2.29 Å (4 O)", "Bader_charge_e": -0.81}], "atoms_within_3.5_Å_of_the_moving_F_xyz": "F 0.00 0.00 0.00; Zn -0.71 0.95 -1.62; Ga 1.75 0.45 1.41; O 2.14 -1.14 0.63; O 1.50 2.06 0.45; Ga 1.53 -2.00 -0.90; O -0.77 -1.32 2.36; O -1.93 -0.63 -1.96; O -1.41 2.43 -0.45; O 1.05 1.41 -2.40; Ga -0.03 3.12 0.49; Ga 2.39 1.92 -1.24; O 0.16 -2.78 -1.89; In 1.19 -2.39 2.09; O 1.33 -0.27 3.13; O -1.87 -2.92 0.29", "imaginary_wavenumber_cm⁻¹": 122}, "end": {"it_is": "a fluoride ion", "its_anions": [{"atom": "F", "its_metals_(and_how_many_O_each_has)": "Ga at 1.91 Å (4 O), Zn at 2.04 Å (4 O)", "Bader_charge_e": -0.8}]}, "end_over_the_start_eV": {"r²SCAN": 0.98, "HSE06": 1.02, "DD-PBE0": 1.04, "HISS": 1.11, "HSE06, relaxed": 1.01}, "barrier_eV": {"r²SCAN": 1.45, "HSE06": 1.49, "DD-PBE0": 1.51, "HISS": 1.59, "HSE06, relaxed": 1.48}, "barrier's_range_across_methods": {"eV": 0.15, "percent_of_their_mean": 10}, "zero-point_change_eV": -0.02, "rates": {"100 °C": {"prefactor_THz": 6.4, "log10_of_the_rate_per_second": {"r²SCAN": -6.7, "HSE06": -7.3, "DD-PBE0": -7.6, "HISS": -8.7, "HSE06, relaxed": -7.2}, "range_in_decades": 2.0}, "250 °C": {"prefactor_THz": 6.1, "log10_of_the_rate_per_second": {"r²SCAN": -1.1, "HSE06": -1.6, "DD-PBE0": -1.8, "HISS": -2.6, "HSE06, relaxed": -1.5}, "range_in_decades": 1.4}, "400 °C": {"prefactor_THz": 6.0, "log10_of_the_rate_per_second": {"r²SCAN": 2.0, "HSE06": 1.6, "DD-PBE0": 1.4, "HISS": 0.8, "HSE06, relaxed": 1.7}, "range_in_decades": 1.1}}}], "barriers_of_the_other_hops_that_were_found,_in_r²SCAN_at_the_lower_cutoff_eV": [1.59, 1.76, 1.99, 2.0]}], "note_on_the_runs": "A run of rough relaxations has up to four, with the time of all and the steps of the longest.", "run_times": ["rough r²SCAN relaxations of a search, in our DFT code, 6 runs (172 atoms): 279 to 2,274 s each on 4 vCPUs (AMD EPYC, Intel Xeon).", "rough r²SCAN bands, with their saddles and descents, in our DFT code, 22 runs (172 atoms): 199 to 8,490 s each on 4 vCPUs (AMD EPYC, Intel Xeon).", "r²SCAN saddle search and single point, in our DFT code, 2 runs (172 atoms): 568 to 572 s each on 8 vCPUs (Intel Xeon).", "single points in HSE06, DD-PBE0, HISS, with the search for lower states, in our DFT code (172 atoms): 1,321 s on 16 vCPUs (AMD EPYC).", "HSE06 saddle search and single point, in our DFT code (172 atoms): 67 s on one H100.", "r²SCAN relaxation and single point, in our DFT code, 2 runs (172 atoms): 267 to 553 s each on 8 vCPUs (Intel Xeon).", "single points in HSE06, DD-PBE0, HISS, with the search for lower states, in our DFT code, 3 runs (172 atoms): 43 to 60 s each on one H100.", "HSE06 relaxation and single point, in our DFT code, 2 runs (172 atoms): 24 to 26 s each on one H100.", "the whole cell's rough r²SCAN force constants, by finite differences, in our DFT code, 3 runs (172 atoms): 228 to 261 s each on one H100.", "HSE06 saddle search and single point, in our DFT code (172 atoms): 1,274 s on 16 vCPUs (AMD EPYC)."]}